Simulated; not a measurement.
{"film": "amorphous In–Ga oxide (In:Ga = 2:1)", "defect": "an oxygen vacancy", "series": "Oxygen vacancies in amorphous In–Ga oxide (In:Ga = 2:1), from site to site", "method": "Plane-wave PAW DFT in our DFT code, at the one k-point (¼, ¼, ¼) and at the film's own fixed lattice. r²SCAN found the structures, with the middle of a smooth cutoff at 330 eV in the searches and then at 540 eV. HSE06, DD-PBE0 and HISS are single points at those structures, at 510 eV. DD-PBE0 has 1/ε∞ = 0.259 of exact exchange, by the film's calculated ε∞, and HISS is a double range-separated hybrid. An even number of electrons was relaxed without spin, and then tested for a lower magnetic state in r²SCAN, but in the hybrids only at saddles with a narrow gap. \"HSE06, relaxed\" is no single point, but has each structure converged again in HSE06. At each charge DFT relaxed starting structures about the site, and for a full shell that stayed there a learned potential proposed more. The lowest form at the site was taken, which needn't be the lowest in the cell. Where hops were searched, it then settled, step by step, into any lower minimum that it reaches with its electrons kept, either over less than 0.2 eV or, if that minimum is no hop away, by a way no higher than its lowest hop. Values are for the settled form unless they say otherwise. A vacancy lies at that O site of the perfect film which is left over when all O are matched to those by the least movement, so it can move while trapped electrons stay on some of the same metals. An ionised one often settles at another site, and its main level then includes that move. Annealing, which wasn't done, would let an ionised one find lower sites and the glass close up further about it, and so raise its levels. A hop moves an O or H by over 1.5 Å to another site, or changes what an H is bonded to. It keeps any trapped electrons at every minimum and saddle on its way, and in r²SCAN has a barrier back of at least 0.15 eV. Its barrier is r²SCAN's highest saddle over the start, with no zero-point energy or correction for images. Where it has several, those within 0.1 eV of that one were tested too, and some lower ones, as where its prefactor is large. Its rate adds the waiting time over any of them that lengthens the wait by a quarter or more in some method. An untested one may still be the slowest. A rate is along that one way, and counts no time in any minimum but the start. A hop's end may fall further. A single hop may be undone, so these aren't the activation energies of diffusion. Climbing-image nudged elastic bands (NEBs) ran towards the likeliest neighbouring minima. A saddle was sought at each hump, and any that converged was relaxed down both sides, until saddles, or NEBs with no hump, joined the two ends, or a few rounds had run. The lowest hops found are given, with each sort of end in turn. Rates are from harmonic transition-state theory with quantum modes and no thermal expansion, times Skodje and Truhlar's tunnelling factor for a parabolic barrier. A prefactor is one saddle's rate divided by exp(−barrier/kT), so it includes the zero-point energy, which the barrier leaves out. Every method's rate has r²SCAN's prefactor, in which any other mode within 15 cm⁻¹ of zero counts as 15. The modes are the whole cell's, at the lower cutoff. Structures and charges are r²SCAN's. In, Ga and Zn count as bonded to O within 2.65, 2.35 and 2.5 Å, and to H within 2.45, 2.2 and 2.25. A bond to O is broken or made if it passes that by 0.15 Å on both sides. Coordinates are in Å from the O, the vacant site, the H or the middle of two H.", "film's_making": "The film is modelled by 8 cubic, periodic and stoichiometric cells of 180 atoms, with no surface and no hydrogen of their own. A learned potential cooled each from a melt, at 10 K/ps from 1,900 to 700 K, at no pressure. r²SCAN relaxed the cells to zero pressure, though a cube keeps a shear stress of about 1 GPa, and aged them: it put a vacancy (neutral, and +2) or a proton at each O, or a hydride beside each metal atom, relaxed, undid that and relaxed again, and kept any form that was over 0.04 eV lower with no O–O or metal–metal bond. A wider search can still find lower ones. A sputtered or ALD film isn't made so, and its structure may differ.", "known_errors": "At 34 sites r²SCAN's search was repeated with twice the effort and another seed. Of their 50 lowest barriers, 37 stayed within 0.05 eV. The rest moved by a median of 24%, and three several-fold, mostly as the defect began in another form. At the full cutoff and with opposite finite differences, 12 hops' r²SCAN prefactors moved by 0.08 of a decade (root mean square; 20%), but the harmonic approximation itself wasn't tested. Converged again in cells eight times as large, in r²SCAN at the lower cutoff, 61 barriers moved by 0.10 eV (root mean square; 12% of their mean), and most where the defect rearranges the film widely. Nine more had saddles whose filled level lay over r²SCAN's conduction edge or within 0.3 eV of it, and at least four of those ionised. Even with their electrons kept at the defect, the nine fell by 25% on average (17% in HSE06 at those structures), and two by over 75%. At the same structures, 31 r²SCAN barriers differed in VASP by 0.05 eV (root mean square; 6%). Against the RPA at the same structures, 36 barriers of defects with H were on average 12% lower in r²SCAN, and 7 to 8% in HSE06 and DD-PBE0, while HISS's scattered by 12%. For 24 of bare vacancies, the root mean square difference was 5% in HSE06 and DD-PBE0, 10% in r²SCAN and 14% in HISS. ", "lab_check": "We found no measured barrier or rate that is known to be this defect's, so these values are unchecked. Models of films' anneals and transistors' drift that were built on like calculations have missed their tests against measurements.", "cell": {"atoms": "In48 Ga24 O108", "side_Å": 13.28, "film's_density_g/cm³": 6.44}, "site": "cell 6, site 78 (In4), an O that was chosen at random, apart from its cell's others, but its defect then led to a lower form of the cell, in which it needn't be a typical one", "charges": [{"charge": "+2", "start": {"vacant_O_site_in_the_perfect_film,_which_isn't_the_chosen_one": {"its_metals_(and_how_many_O_each_has)": "In at 2.12 Å (5 O), In at 2.18 Å (6 O), In at 2.30 Å (5 O), In at 2.48 Å (6 O)", "Bader_charge_e": -1.31, "electron's_potential_energy_over_the_mean_at_O_eV": 0.11}}, "search": "19 relaxations at neighbouring places, 32 NEBs and 38 saddles", "hops": [{"hop": "the vacancy moves", "saddles_on_the_way": 1, "film's_change": {"furthest_move": "O by 2.11 Å", "move_over_0.5_Å": "7 O and 2 In", "bonds_broken": "6 In–O", "bonds_made": "6 In–O"}, "saddle": {"its_unstable_mode_moves_most": "O", "moving_O's_metals": "In at 2.00 Å (4 O), In at 2.04 Å (5 O), In at 2.27 Å (5 O)", "atoms_within_3.5_Å_of_the_moving_O_xyz": "O 0.00 0.00 0.00; In -1.18 -0.72 -1.44; In 0.52 1.95 0.32; In 0.54 -0.87 2.02; O 0.67 1.18 2.32; O 1.05 -2.49 0.88; O 0.41 -2.05 -2.12; O -1.23 2.94 0.07; Ga 1.63 -2.68 -0.85; O 1.55 2.35 -1.67; O -1.27 -1.98 2.39; In 2.53 0.33 -2.21", "imaginary_wavenumber_cm⁻¹": 70}, "end": {"metals_about_the_emptied_site": "In3"}, "end_over_the_start_eV": {"r²SCAN": 0.21, "HSE06": 0.08, "DD-PBE0": 0.08, "HISS": -0.03, "HSE06, relaxed": 0.12}, "barrier_eV": {"r²SCAN": 0.56, "HSE06": 0.4, "DD-PBE0": 0.4, "HISS": 0.29, "HSE06, relaxed": 0.43}, "barrier's_range_across_methods": {"eV": 0.27, "percent_of_their_mean": 65}, "zero-point_change_eV": 0.03, "rates": {"100 °C": {"prefactor_THz": 1.4, "log10_of_the_rate_per_second": {"r²SCAN": 4.5, "HSE06": 6.7, "DD-PBE0": 6.7, "HISS": 8.2, "HSE06, relaxed": 6.4}, "range_in_decades": 3.7}, "250 °C": {"prefactor_THz": 1.7, "log10_of_the_rate_per_second": {"r²SCAN": 6.8, "HSE06": 8.4, "DD-PBE0": 8.4, "HISS": 9.4, "HSE06, relaxed": 8.1}, "range_in_decades": 2.6}, "400 °C": {"prefactor_THz": 1.8, "log10_of_the_rate_per_second": {"r²SCAN": 8.0, "HSE06": 9.3, "DD-PBE0": 9.3, "HISS": 10.1, "HSE06, relaxed": 9.1}, "range_in_decades": 2.0}}}, {"hop": "the vacancy moves", "saddles_on_the_way": 2, "film's_change": {"furthest_move": "O by 2.65 Å", "move_over_0.5_Å": "5 O", "bonds_broken": "6 In–O and 1 Ga–O", "bonds_made": "8 In–O"}, "saddle": {"its_unstable_mode_moves_most": "O", "moving_O's_metals": "In at 2.02 Å (5 O), In at 2.03 Å (5 O)", "atoms_within_3.5_Å_of_the_moving_O_xyz": "O 0.00 0.00 0.00; In -1.67 0.33 1.09; In 0.43 -1.02 -1.70; Ga 1.70 -1.45 1.30; O 2.12 -1.67 -0.51; In 1.44 2.33 -1.12; O -0.39 1.77 2.35; O 1.48 0.79 -2.48; O 2.23 1.93 0.77; O 1.57 -0.14 2.63; O -3.13 -0.90 0.29; O -0.92 -3.01 -1.27; O -1.65 -0.62 2.97", "imaginary_wavenumber_cm⁻¹": 139}, "end": {"metals_about_the_emptied_site": "In3"}, "end_over_the_start_eV": {"r²SCAN": -0.44, "HSE06": -0.45, "DD-PBE0": -0.45, "HISS": -0.44, "HSE06, relaxed": -0.44}, "barrier_eV": {"r²SCAN": 0.69, "HSE06": 0.64, "DD-PBE0": 0.64, "HISS": 0.63, "HSE06, relaxed": 0.65}, "barrier's_range_across_methods": {"eV": 0.05, "percent_of_their_mean": 8}, "zero-point_change_eV": -0.01, "rates": {"100 °C": {"prefactor_THz": 8.7, "log10_of_the_rate_per_second": {"r²SCAN": 3.7, "HSE06": 4.3, "DD-PBE0": 4.3, "HISS": 4.4, "HSE06, relaxed": 4.2}, "range_in_decades": 0.7}, "250 °C": {"prefactor_THz": 9.0, "log10_of_the_rate_per_second": {"r²SCAN": 6.3, "HSE06": 6.8, "DD-PBE0": 6.8, "HISS": 6.8, "HSE06, relaxed": 6.7}, "range_in_decades": 0.5}, "400 °C": {"prefactor_THz": 9.1, "log10_of_the_rate_per_second": {"r²SCAN": 7.8, "HSE06": 8.2, "DD-PBE0": 8.2, "HISS": 8.2, "HSE06, relaxed": 8.1}, "range_in_decades": 0.4}}}, {"hop": "the vacancy moves", "saddles_on_the_way": 2, "film's_change": {"furthest_move": "O by 2.78 Å", "move_over_0.5_Å": "2 O, 1 Ga and 1 In", "bonds_broken": "3 In–O and 1 Ga–O", "bonds_made": "2 In–O"}, "saddle": {"its_unstable_mode_moves_most": "O", "moving_O's_metals": "In at 2.00 Å (5 O), In at 2.18 Å (6 O)", "atoms_within_3.5_Å_of_the_moving_O_xyz": "O 0.00 0.00 0.00; In 1.44 -0.58 -1.26; In -0.39 0.04 2.14; O -2.21 -0.89 1.38; Ga -1.85 -2.08 0.10; In -0.88 2.67 -0.27; O -1.45 1.89 1.72; O -1.28 1.80 -2.08; O 0.96 -1.57 2.41; O 3.18 0.55 -0.73; O 0.67 -0.09 -3.28; In 2.77 -0.49 2.02; O 2.87 -1.90 0.52", "imaginary_wavenumber_cm⁻¹": 143}, "end": {"metals_about_the_emptied_site": "In2Ga"}, "end_over_the_start_eV": {"r²SCAN": 0.43, "HSE06": 0.48, "DD-PBE0": 0.48, "HISS": 0.57, "HSE06, relaxed": 0.5}, "barrier_eV": {"r²SCAN": 0.74, "HSE06": 0.86, "DD-PBE0": 0.88, "HISS": 1.06, "HSE06, relaxed": 0.9}, "barrier's_range_across_methods": {"eV": 0.32, "percent_of_their_mean": 36}, "zero-point_change_eV": -0.07, "rates": {"100 °C": {"prefactor_THz": 26.0, "log10_of_the_rate_per_second": {"r²SCAN": 3.4, "HSE06": 1.8, "DD-PBE0": 1.6, "HISS": -0.9, "HSE06, relaxed": 1.3}, "range_in_decades": 4.3}, "250 °C": {"prefactor_THz": 20.0, "log10_of_the_rate_per_second": {"r²SCAN": 6.2, "HSE06": 5.0, "DD-PBE0": 4.9, "HISS": 3.1, "HSE06, relaxed": 4.7}, "range_in_decades": 3.1}, "400 °C": {"prefactor_THz": 17.0, "log10_of_the_rate_per_second": {"r²SCAN": 7.7, "HSE06": 6.8, "DD-PBE0": 6.7, "HISS": 5.3, "HSE06, relaxed": 6.5}, "range_in_decades": 2.4}}}]}, {"charge": "0", "start": {"vacant_O_site_in_the_perfect_film": {"its_metals_(and_how_many_O_each_has)": "In at 2.14 Å (6 O), In at 2.16 Å (4 O), In at 2.20 Å (6 O), In at 2.38 Å (5 O)", "Bader_charge_e": -1.3, "electron's_potential_energy_over_the_mean_at_O_eV": -0.29}, "trapped_electrons": {"of_the_highest_filled_level": "In with 3 O has 19% (and gains 0.55 e), In with 5 O has 16% (and gains 0.52 e)", "closest_of_those_metals": "In–In at 2.75 Å, against 3.18 in the perfect film"}}, "search": "14 relaxations at neighbouring places, 12 NEBs and 17 saddles", "ionising": "It can give electrons to the conduction band. In r²SCAN the lowest such way found has its top 0.55 eV over the start. That is only an upper bound, and has no rate, since the band lies well over its true edge at this k-point. That way is lower than any hop that was found at this charge, so in r²SCAN it would probably ionise first.", "hops": [{"hop": "the vacancy moves", "saddles_on_the_way": 1, "film's_change": {"furthest_move": "O by 3.70 Å", "move_over_0.5_Å": "4 O and 2 In", "bonds_broken": "3 In–O and 1 Ga–O", "bonds_made": "6 In–O"}, "saddle": {"its_unstable_mode_moves_most": "O", "moving_O's_metals": "In at 2.01 Å (6 O), In at 2.06 Å (3 O), In at 2.62 Å (6 O)", "atoms_within_3.5_Å_of_the_moving_O_xyz": "O 0.00 0.00 0.00; In -1.97 0.26 -0.32; In 1.89 -0.57 -0.58; In 0.87 1.91 -1.56; O -1.17 1.03 -2.27; O 2.09 -1.15 1.47; O -1.70 1.74 1.39; O 1.09 -2.00 -1.91; Ga 1.02 -0.50 2.81; O 1.19 1.36 2.58; O -0.70 -1.18 2.94; O 1.49 3.09 0.42; O -3.08 -0.73 1.45", "imaginary_wavenumber_cm⁻¹": 184}, "end": {"trapped_electrons": {"of_the_highest_filled_level": "In with 3 O has 24% (and gains 0.71 e), In with 5 O has 13% (and gains 0.40 e)", "closest_of_those_metals": "In–In at 2.72 Å, against 3.27 in the perfect film"}, "metals_about_the_emptied_site": "In3"}, "end_over_the_start_eV": {"r²SCAN": -0.65, "HSE06": -0.68, "DD-PBE0": -0.71, "HISS": -0.9, "HSE06, relaxed": -0.66}, "barrier_eV": {"r²SCAN": 1.94, "HSE06": 2.13, "DD-PBE0": 2.16, "HISS": 2.33, "HSE06, relaxed": 2.13}, "barrier's_range_across_methods": {"eV": 0.39, "percent_of_their_mean": 18}, "zero-point_change_eV": -0.02, "rates": {"100 °C": {"prefactor_THz": 27.0, "log10_of_the_rate_per_second": {"DD-PBE0": -15.8, "HISS": -18.0, "HSE06, relaxed": -15.3}, "range_in_decades": 2.7}, "250 °C": {"prefactor_THz": 27.0, "log10_of_the_rate_per_second": {"DD-PBE0": -7.4, "HISS": -9.0, "HSE06, relaxed": -7.1}, "range_in_decades": 1.9}, "400 °C": {"prefactor_THz": 27.0, "log10_of_the_rate_per_second": {"DD-PBE0": -2.8, "HISS": -4.0, "HSE06, relaxed": -2.5}, "range_in_decades": 1.5}}, "notes": ["At the saddle, in r²SCAN and HSE06, the highest filled level lies over the conduction edge or within 0.3 eV of it, so in a larger cell the band may take its electrons."]}]}], "note_on_the_runs": "A run of rough relaxations has up to four, with the time of all and the steps of the longest.", "run_times": ["rough r²SCAN relaxations of a search, in our DFT code, 17 runs (179 atoms): 55 to 576 s each on 8 vCPUs (AMD EPYC).", "rough r²SCAN bands, with their saddles and descents, in our DFT code, 71 runs (179 atoms): 116 to 1,528 s each on 8 vCPUs (AMD EPYC, Intel Xeon).", "r²SCAN saddle search and single point, in our DFT code, 5 runs (179 atoms): 697 to 1,806 s each on 8 vCPUs (Intel Xeon).", "single points in HSE06, DD-PBE0, HISS, with the search for lower states, in our DFT code, 8 runs (179 atoms): 42 to 104 s each on one H100.", "HSE06 saddle search and single point, in our DFT code, 4 runs (179 atoms): 34 to 38 s each on one H100.", "r²SCAN relaxation and single point, in our DFT code, 4 runs (179 atoms): 391 to 745 s each on 8 vCPUs (Intel Xeon).", "HSE06 relaxation and single point, in our DFT code, 4 runs (179 atoms): 23 to 25 s each on one H100.", "the whole cell's rough r²SCAN force constants, by finite differences, in our DFT code, 7 runs (179 atoms): 206 to 282 s each on one H100.", "single points in r²SCAN, HSE06, DD-PBE0, HISS, with the search for lower states, in our DFT code, 2 runs (179 atoms): 42 to 75 s each on one H100."]}